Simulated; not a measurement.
{"formula": "Pa2N3F", "space_group": "C2/m", "property": "effective masses", "method": {"name": "r²SCAN without spin–orbit coupling or phonons, as the bare bands' conductivity masses, averaged over each edge's carriers at 300 K", "program": "The DFT code and BoltzTraP2 26.3.1"}, "notes": ["A carrier's mass is the harmonic mean over directions.", "The distance to the next band is the least at one k-point, among the states within 0.1 eV of the edge.", "In reality an actinide's 5f bands are much changed by spin–orbit coupling and by correlation, which are left out, so the figures for any edge that is made of them are only a rough guide.", "Coordinates of k are in the reciprocal axes of the conventional cell.", "The remaining notes are on the crystal's structure and ground state.", "Few compounds of Pa have been made, so a missing competing phase is likelier than usual.", "The gap in r²SCAN is typically 20 to 30% too narrow, by our tests."], "caution": "Some of these results are doubtful; see the notes after them.", "structure": {"cell": {"a": 12.871, "b": 3.852, "c": 6.7, "beta": 100.14}, "sites": [["Pa", "4i", 0.1276, 0, 0.3926], ["Pa", "4i", 0.3617, 0, 0.1385], ["N", "4i", 0.0662, 0, 0.6887], ["N", "4i", 0.1874, 0, 0.0765], ["N", "4i", 0.3152, 0, 0.4538], ["F", "4i", 0.4445, 0, 0.8249]], "relaxed_in": "r²SCAN", "starting_structure": "a guess, made by putting other elements into another crystal's structure, and relaxing or resizing it with learned potentials"}, "values": {"electron_mass_mₑ": 3.5, "electron_masses_by_direction_mₑ": {"at 11° from c": 2.4, "along b": 3.1, "at 11° from the normal to the bc plane": 8.4}, "electron_density_of_states_mass_mₑ": 12, "effective_density_of_conduction_states_at_300_K_per_cm3": 1e+21, "conduction_bottom_at": "zone-boundary point k = (0.5, 0.5, −0.5)", "distance_to_the_next_conduction_band_eV": 0.01, "hole_mass_mₑ": 1.6, "hole_masses_by_direction_mₑ": {"along b": 0.97, "at 12° from [101]": 1.9, "at 23° from [10−1]": 2.9}, "hole_density_of_states_mass_mₑ": 5.3, "effective_density_of_valence_states_at_300_K_per_cm3": 3e+20, "valence_top_at": "near k = (1, 0.32, 0)", "distance_to_the_next_valence_band_eV": 0.21}, "ground_state": {"method": "r²SCAN", "program": "dft", "energy_above_hull_meV_per_atom": 0, "magnetic_order": "none"}, "notes_on_the_results": {"notes": ["HSE06 puts the conduction bottom near k = (0, 0.5, 0.5), so the electrons' masses may differ from these."], "on_the_method": {"known_error": "We have no test on bands as narrow as its electrons', whose masses depend strongly on the functional, and whose real carriers often hop as small polarons."}}, "run_times": {"this_property": ["r²SCAN single point with band energies, 2 runs (12 atoms, 72 k-points): 8 s (bands at 2 k-points) and 17 s (bands at 91 k-points) on 4 vCPUs (AMD EPYC).", "r²SCAN single point with band energies, 4 runs (12 atoms, 72 k-points): from 9 s (bands at 269 k-points) to 14 s (bands at 309 k-points) on 16 vCPUs (AMD EPYC), summing to 45 s.", "BoltzTraP2, band interpolation and Boltzmann transport (12 atoms, 9 bands, 629 irreducible k-points): 12 s on 4 vCPUs (Intel Xeon).", "Together these used 14 vCPU-minutes."]}}